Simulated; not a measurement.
{"reaction": "Mo(CH2CHCH2)4 + Si2H6 → Mo(CH2CHCH2)3(SiH3) + SiH3CH2CHCH2", "what": "Silylation in the gas: CH2CHCH2 on Mo changes places with SiH3 on the Si of Si2H6.", "abbreviations": {"CH2CHCH2": "allyl"}, "about": "One reaction of two uncharged molecules in the gas. The first is a precursor for atomic layer or chemical vapour deposition, a fragment of one or the product of its earlier exchanges, and the other a co-reactant, etchant, by-product or radical that it may meet. Such reactions run where doses overlap, and are only analogues of those on a surface. The reaction was listed by rule, so the same pair may react faster in another way, and its molecules may never have been made. Each is taken as a monomer, though some, such as BH3 and many of Al's, dimerise. Formulas show which atoms are joined, and no multiple bonds.", "method": {"program": "PySCF 2.15.1, in Gaussian basis sets with density fitting. Elements beyond Kr have scalar-relativistic core potentials, and lighter ones no relativity.", "search": "The learned potential OrbMol-v2 searched each molecule's shapes, conformers and spins. It sought the path from random guesses with the bonds half made, and by drawing the free molecules together, and followed each saddle down on both sides. Isomers of one complex are taken to interconvert freely.", "structures": "The lowest few forms of each molecule and the lowest path's saddles were relaxed in ωB97X-D3(BJ), in def2-TZVP with def2-SVP on C and H. So were that path's intermediates, and the reactants' complex and the deepest one where the potential binds them by over 34 kJ/mol, in one whole spin. That functional also gave the harmonic vibrations (by finite differences), the dipoles, the Mayer bond orders and the Hirshfeld charges, whose free atoms are spherical, spin-restricted Hartree–Fock ones.", "energies": "Single points on those structures in def2-TZVPD, with no counterpoise correction. ωB97M-V is the main method, and each molecule has the spin that is lowest in it. Open shells are unrestricted, and so is a singlet saddle, pair's complex or molecule with a partly filled d shell, where ωB97X-D3(BJ) finds that lower. Those states were tested for stability only in that functional, from which the others start. The d⁰ molecules of Cr, Ru and Os were tested too, unless a doubt says otherwise, but are taken as open shells only where all four functionals prefer that by 8 kJ/mol or more, since exact exchange favours it. Other singlet molecules are restricted and untested. r²SCAN has no exact exchange, and usually puts barriers too low. Spin–orbit coupling is left out, but for the levels of free O, OH and halogen atoms, which are from separate first-order PBE0 runs in our DFT code.", "thermal_terms": "Ideal gases at 1 bar, of rigid rotors with unscaled harmonic vibrations, each in one conformer. The entropy of modes under about 100 cm⁻¹ is damped by Grimme's formula. All the methods share these terms.", "rates": "Transition-state theory from the free reactants over each saddle, with Eckart's tunnelling. That is in series with their meeting, as hard spheres 5 Å across, and with the products' parting, by detailed balance with such a meeting (or for a single product, with its falling apart at kT/h). They're forward rates, in the limit of high pressure, with any complex in a steady state. An error of 10 kJ/mol changes one eightfold at 300 °C. The shared entropies' error can be tenfold too, and isn't in the spread."}, "known_errors": ["Against measurements on small molecules, ωB97M-V missed three of our five marks. Its reaction enthalpies are off by 7 kJ/mol on average (8%) in 27 cases with no transition metal, which passed, and by 20 (24%) in 14 with one, which missed. Its 16 rates of abstraction are off threefold on average, which passed. Its 12 other rates are off twentyfold, and their changes between like cases by 106%, which missed. The worst are its only two of transition metals: Ti(NMe2)4 with NH3 is ten million times too slow, for no known reason, and Fe(CO)4 with H2, which changes spin, 20,000 times too fast. Its 20 activation energies are off by 7 kJ/mol (42%), which missed. In that order CCSD(T), which lacks that Ti case, is off by 6%, 16%, elevenfold, eightfold and 21%. Four more cases have no calculated rate. Nearly all the rates are of silanes and germanes, and none is of Mo, W, Ru, Rh or Ir, nor of an exchange between centres, a silylation, an addition to an oxo or a transfer of O.", "In 47 random cases with a rate, most of them small, a separate search from other random starts gave one over ten times higher in 1 (2%), by 300,000 times, and over ten times lower in 2.", "DFT refines only the potential's lowest saddle for a stage, unless that fails. "], "molecules": {"Mo(CH2CHCH2)4": {"spin": "singlet", "reacting_bonds": ["Mo–C 2.29 Å, order 0.52; summed over that group's 3 donor atoms, 1.93"], "charges_e": ["Mo +0.48"], "dipole_D": 0.01, "symmetry_number": 4}, "Si2H6": {"spin": "singlet", "reacting_bonds": ["Si–Si 2.33 Å, order 0.95"], "charges_e": ["Si +0.20"], "dipole_D": 0.0, "symmetry_number": 6}, "Mo(CH2CHCH2)3(SiH3)": {"spin": "singlet", "reacting_bonds": ["Mo–Si 2.53 Å, order 0.78"], "charges_e": ["Mo +0.45"], "dipole_D": 2.36, "symmetry_number": 1}, "SiH3CH2CHCH2": {"spin": "singlet", "reacting_bonds": ["Si–C 1.88 Å, order 1.03"], "charges_e": ["Si +0.31"], "dipole_D": 0.57, "symmetry_number": 1}}, "reaction_enthalpy_at_298_K_kJ_mol": {"ωB97M-V": -1.9, "PW6B95-D3(BJ)": 11.8, "PBE0-D3(BJ)": 0.4, "r²SCAN-D4": 11.9, "range": "13.8 kJ/mol, of values near zero", "signs": "too near zero to tell"}, "of_which_zero_point_kJ_mol": -7.1, "reaction_entropy_at_298_K_J_mol_K": 63.2, "ωB97M-V_reaction_free_energy_at_1_bar_kJ_mol": {"100 °C": -24.7, "200 °C": -29.9, "300 °C": -34.8, "400 °C": -39.5}, "paths": [{"whole_spin": "singlet", "tries": 248, "path": "The lowest found. A lower one may exist.", "stages": [{"saddle_between": "the reactants' complex and the products' complex, by descents on the potential, whose saddle is like this one", "imaginary_mode_cm-1": "205i", "enthalpy_over_the_free_reactants_at_298_K_kJ_mol": {"ωB97M-V": 188.6, "PW6B95-D3(BJ)": 168.5, "PBE0-D3(BJ)": 178.0, "r²SCAN-D4": 199.9, "range": "31.4 kJ/mol, 17% of their mean size", "signs": "agree"}, "of_which_zero_point_kJ_mol": 11.6, "entropy_at_298_K_J_mol_K": -166.5, "parting": ["Mo–C 2.56 Å, order 0.41", "Si–Si 2.78 Å, order 0.22"], "forming": ["Mo–Si 2.66 Å, order 0.68", "Si–C 2.13 Å, order 0.58"], "other_bonds_between_the_two": ["Mo–Si 2.72 Å, order 0.47", "C–Si 2.57 Å, order 0.18", "C–Si 2.53 Å, order 0.19"], "charge_on_the_first_reactants_atoms_e": 0.24, "structure_Å": "Mo 0.00 0.00 0.00; C -0.35 1.42 1.75; H -0.40 0.88 2.70; H -1.16 2.15 1.63; C 0.89 1.74 1.18; H 1.01 2.66 0.59; C 1.95 0.82 1.12; H 2.10 0.07 1.89; H 2.88 1.17 0.68; C -1.16 -3.76 -3.07; H -0.47 -3.54 -3.89; H -1.73 -4.69 -3.13; C -1.31 -2.92 -2.04; H -2.01 -3.19 -1.24; C -0.58 -1.62 -1.89; H -0.05 -1.36 -2.81; H -1.35 -0.87 -1.74; C 0.26 -1.41 1.84; H 1.04 -2.17 1.84; H 0.25 -0.79 2.74; C -0.95 -1.75 1.19; H -0.97 -2.69 0.63; C -2.00 -0.86 0.98; H -2.82 -1.20 0.34; H -2.28 -0.11 1.72; C 0.18 1.31 -1.95; H -0.12 0.66 -2.77; H 1.00 1.99 -2.20; C -0.81 1.84 -1.09; H -0.63 2.79 -0.58; C -1.94 1.09 -0.75; H -2.64 1.51 -0.02; H -2.42 0.45 -1.50; Si 2.31 0.09 -1.32; H 2.86 1.47 -1.40; H 2.16 -0.33 -2.74; H 3.45 -0.70 -0.78; Si 1.09 -2.36 -0.80; H 2.25 -2.35 0.14; H 1.76 -2.67 -2.09; H 0.41 -3.60 -0.35"}]}], "rates": {"°C": [100, 200, 300, 400], "log10_rate_constant_cm3_per_molecule_and_s": {"ωB97M-V": [-41.6, -35.9, -32.3, -29.6], "PW6B95-D3(BJ)": [-38.8, -33.7, -30.4, -28.1], "PBE0-D3(BJ)": [-40.1, -34.8, -31.3, -28.8], "r²SCAN-D4": [-43.2, -37.2, -33.3, -30.5], "range": [4.4, 3.5, 2.9, 2.4]}, "ωB97M-V_log10_chance_per_collision": [-32.1, -26.5, -22.8, -20.3], "ωB97M-V_limited_at_300_°C_by": "a saddle", "ωB97M-V_tunnelling_factor_at_the_highest_saddle": [1.0, 1.0, 1.0, 1.0]}, "doubts": ["Some of these results are doubtful; see the notes after them."], "notes_on_the_results": {"doubts": ["On the potential the singlet saddle's descent towards the reactants stops in a strained form, about 140 kJ/mol over them. The way between the two wasn't sought, so the barrier may be higher."]}, "run_times": ["search over shapes, conformers and spins, with the learned potential OrbMol-v2, 2 runs (29 to 33 atoms): 248 to 501 s each on 16 vCPUs (AMD EPYC).", "ωB97X-D3(BJ) relaxations and vibrations, and single points in four functionals, in PySCF, 2 runs (29 to 33 atoms): 3,839 to 7,921 s each on 16 vCPUs (AMD EPYC, Intel Xeon).", "search over shapes, conformers and spins, with the learned potential OrbMol-v2, 2 runs (8 to 12 atoms): 16 to 20 s each on 4 vCPUs (Intel Xeon).", "ωB97X-D3(BJ) relaxations and vibrations, and single points in four functionals, in PySCF, 2 runs (8 to 12 atoms): 60 to 223 s each on 4 vCPUs (AMD EPYC, Intel Xeon).", "search for a reaction's path, with the learned potential OrbMol-v2, 2 runs (41 atoms): 5,768 to 6,746 s each on 16 vCPUs (AMD EPYC).", "ωB97X-D3(BJ) saddle search and vibrations, and single points in four functionals, in PySCF (41 atoms): 18,207 s on 16 vCPUs (AMD EPYC)."]}